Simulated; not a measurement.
{"film": "amorphous In–Zn oxide (In:Zn = 1:1)", "defect": "an added O₂ molecule", "series": "O₂ molecules in amorphous In–Zn oxide (In:Zn = 1:1), from site to site", "method": "Plane-wave PAW DFT in our DFT code, at the one k-point (¼, ¼, ¼) and at the film's own fixed lattice. r²SCAN found the structures, with the middle of a smooth cutoff at 330 eV in the searches and then at 540 eV. HSE06, DD-PBE0 and HISS are single points at those structures, at 510 eV. DD-PBE0 has 1/ε∞ = 0.248 of exact exchange, by the film's calculated ε∞, and HISS is a double range-separated hybrid. An even number of electrons was relaxed without spin, and then tested for a lower magnetic state in r²SCAN, but not in the hybrids. \"HSE06, relaxed\" is no single point, but has each structure converged again in HSE06. At each charge DFT relaxed starting structures about the site. Where a first round of those gave a form of the wanted sort, with an even number of electrons, a learned potential proposed more. The lowest form of that sort was taken, which needn't be the lowest in the cell. Where hops were searched, it then settled, step by step, into any lower minimum that it reaches with its charge kept, either over less than 0.2 eV or, if that minimum is no hop away, by a way no higher than its lowest hop. The film wasn't annealed about it. The two added O stay bonded: as a molecule at 0, a superoxide at −1 and a peroxide at −2. Unlike other even forms, the molecule was relaxed with spin, as a triplet, and has to keep at least 1.4 of its spin of 2 on its own atoms. Two separate added O may lie lower, and so may the charge −4, as two oxide ions. The first starts lay within about 3.5 Å of the chosen O, and were followed wherever they relaxed to. No dispersion correction was added, which would lower a molecule's energy in the film. Its turning and rattling are treated as harmonic vibrations, which is crude in a wide void. A hop moves the defect by over 1.5 Å, or changes which anions are bonded to each other. It keeps its charge all the way, and in r²SCAN has a barrier back of at least 0.15 eV. Ways on which the charge leaves for a band weren't aimed at, and don't count. A hop may only cross the void that it's in, and leaving that can take several times as much, so the lowest doesn't show how mobile it is. It starts beside its cell's widest void, so the barriers to leaving that are probably higher than those between narrower places. Only the triplet's moves to other voids were aimed at, and at most sites only to those in which the molecule has at least 1.6 of its spin. That shuts out narrow voids, and any where it shares its spin with the film's O. A way counts if it keeps 1.4 at every minimum, though it may have less at a saddle. Splitting, or bonding to the film's O as a singlet, may be easier. A hop's barrier is r²SCAN's highest saddle over the start, with no zero-point energy or correction for images. Where it has several, those within 0.1 eV of that one were tested too, and some lower ones, as where its prefactor is large. Its rate adds the waiting time over any of them that lengthens the wait by a quarter or more in some method. An untested one may still be the slowest. A rate is along that one way, and counts no time in any minimum but the start. A hop's end may fall further. A single hop may be undone, so these aren't the activation energies of diffusion. Climbing-image nudged elastic bands (NEBs) ran towards the likeliest neighbouring minima. A saddle was sought at each hump, and any that converged was relaxed down both sides, until saddles, or NEBs with no hump, joined the two ends, or a few rounds had run. The lowest hops found are given, with each sort of end in turn. Rates are from harmonic transition-state theory with quantum modes and no thermal expansion, times Skodje and Truhlar's tunnelling factor for a parabolic barrier. A prefactor is one saddle's rate divided by exp(−barrier/kT), so it includes the zero-point energy, which the barrier leaves out. Every method's rate has r²SCAN's prefactor, in which any other mode within 15 cm⁻¹ of zero counts as 15. The modes are the whole cell's, at the lower cutoff. Structures and charges are r²SCAN's. A way that was still unjoined after a few rounds of NEBs was dropped, unless those put it under every joined hop, in which case more were run. In, Ga and Zn count as bonded to O, F or N within 2.65, 2.35 and 2.5 Å, and to Cl within 0.35 more. Two anions are bonded within 2.1 Å, or 2.3 with Cl. A metal's count of O leaves out an added O₂. Its bond to O is broken or made if it passes that length by 0.15 Å on both sides.", "film's_making": "The film is modelled by 7 cubic, periodic and stoichiometric cells of 162 atoms, with no surface and no hydrogen of their own. A learned potential cooled each from a melt, at 10 K/ps from 1,900 to 700 K, at no pressure. 5 more of this film's cells were dropped for beginning to crystallise. r²SCAN relaxed the cells to zero pressure, though a cube keeps a shear stress of about 1 GPa, and aged them: it put a vacancy (neutral, and +2) or a proton at each O, or a hydride beside each metal atom, relaxed, undid that and relaxed again, and kept any form that was over 0.04 eV lower with no O–O or metal–metal bond. A wider search can still find lower ones. A sputtered or ALD film isn't made so, and its structure may differ.", "known_errors": "At 14 sites of seven such defects in two compositions, r²SCAN's search was repeated with about twice the starts and paths. Two, of F and Cl in an O's place, found lower starts and hadn't ended. Of the others' 14 lowest barriers, eight stayed within 0.05 eV, and six fell, by 3 to 23%, so a lower hop is often missed. Converged again in cells four times as large, in r²SCAN at the lower cutoff, 13 barriers moved by 0.06 eV (root mean square; 4% of their mean), and one of them by about 20%. Another, which moves 26 atoms, didn't converge there. At the same structures, 94 r²SCAN barriers, none of them O₂'s, differed in VASP by 0.05 eV (root mean square; 4% of their mean), and the oxide ion's by 9%. Against the RPA at the same structures, 131 barriers of F, Cl, N₂ and the oxide ion differed by 8% in r²SCAN, 4% in HSE06, 5% in DD-PBE0 and 14% in HISS (root mean squares, over their mean of 1.3 eV). These defects' prefactors weren't tested, and nor was the harmonic approximation.", "lab_check": "We know of no measured barrier or rate that is surely this defect's, so these values are unchecked.", "cell": {"atoms": "In36 Zn36 O90", "side_Å": 12.79, "film's_density_g/cm³": 6.32}, "site": "cell 5, site 143, an O that was chosen beside its cell's widest void", "charges": [{"charge": "0", "start": {"it_is": "a triplet O₂ molecule", "bonds": ["O–O at 1.215 Å"], "its_anions": [{"atom": "O", "its_metals_(and_how_many_O_each_has)": "none", "Bader_charge_e": -0.1, "spin": 0.85}, {"atom": "O", "its_metals_(and_how_many_O_each_has)": "none", "Bader_charge_e": -0.07, "spin": 0.91}]}, "other_charges'_lowest_forms,_with_electrons_at_the_conduction_edge": {"−1": {"away_Å": 4.9, "over_this_start,_with_that_move_but_no_barrier_eV": {"r²SCAN": 0.18, "HSE06": 0.06, "DD-PBE0": -0.25, "HISS": -0.33, "HSE06, relaxed": 0.03}}, "−2": {"away_Å": 5.6, "over_this_start,_with_that_move_but_no_barrier_eV": {"r²SCAN": 0.25, "HSE06": -0.12, "DD-PBE0": -0.72, "HISS": -1.04, "HSE06, relaxed": -0.21}}}, "search": "12 relaxations at neighbouring places, 7 NEBs and 6 saddles, some of which may be the same", "hops": "None with a converged saddle, and its charge and spin kept all the way, was found within about 3.5 eV, which doesn't show that there is none.", "notes": ["In HSE06, DD-PBE0, HISS and relaxed HSE06, another charge's lowest form lies under this one, so it may sooner change its charge in a film that has free electrons. Doing so in place may take more."]}], "note_on_the_runs": "A run of rough relaxations has up to four, with the time of all and the steps of the longest.", "run_times": ["rough r²SCAN relaxations of a search, in our DFT code, 3 runs (164 atoms): 1,159 to 2,365 s each on 8 vCPUs (Intel Xeon).", "rough r²SCAN bands, with their saddles and descents, in our DFT code, 6 runs (164 atoms): 413 to 9,830 s each on 8 vCPUs (AMD EPYC, Intel Xeon).", "rough r²SCAN bands, with their saddles and descents, in our DFT code (164 atoms): 2,971 s on 16 vCPUs (AMD EPYC)."]}